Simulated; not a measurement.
{"reaction": "Ru(C6H6) + NH3 → RuH(C6H6)(NH2)", "what": "Oxidative addition in the gas: the metal inserts into the N–H bond of NH3.", "abbreviations": {"C6H6": "benzene, C6H6"}, "about": "One reaction of two uncharged molecules in the gas. The first is a precursor for atomic layer or chemical vapour deposition, a fragment of one or the product of its earlier exchanges, and the other a co-reactant, etchant, by-product or radical that it may meet. Such reactions run where doses overlap, and are only analogues of those on a surface. The reaction was listed by rule, so the same pair may react faster in another way, and its molecules may never have been made. Each is taken as a monomer, though some, such as BH3 and many of Al's, dimerise. Formulas show which atoms are joined, and no multiple bonds.", "method": {"program": "PySCF 2.15.1, in Gaussian basis sets with density fitting. Elements beyond Kr have scalar-relativistic core potentials, and lighter ones no relativity.", "search": "The learned potential OrbMol-v2 searched each molecule's shapes, conformers and spins. It sought the path from random guesses with the bonds half made, and by drawing the free molecules together, and followed each saddle down on both sides. Isomers of one complex are taken to interconvert freely.", "structures": "The lowest few forms of each molecule and the lowest path's saddles were relaxed in ωB97X-D3(BJ), in def2-TZVP with def2-SVP on C and H. So were that path's intermediates, and the reactants' complex and the deepest one where the potential binds them by over 34 kJ/mol, in one whole spin. That functional also gave the harmonic vibrations (by finite differences), the dipoles, the Mayer bond orders and the Hirshfeld charges, whose free atoms are spherical, spin-restricted Hartree–Fock ones. A structure that is marked as repeated is ωB97X-V's instead, as are its vibrations.", "energies": "Single points on those structures in def2-TZVPD, with no counterpoise correction. ωB97M-V is the main method, and each molecule has the spin that is lowest in it. Open shells are unrestricted, and so is a singlet saddle, pair's complex or molecule with a partly filled d shell, where ωB97X-D3(BJ) finds that lower. Those states were tested for stability only in that functional, from which the others start. The d⁰ molecules of Cr, Ru and Os were tested too, unless a doubt says otherwise, but are taken as open shells only where all four functionals prefer that by 8 kJ/mol or more, since exact exchange favours it. Other singlet molecules are restricted and untested. r²SCAN has no exact exchange, and usually puts barriers too low. Spin–orbit coupling is left out, but for the levels of free O, OH and halogen atoms, which are from separate first-order PBE0 runs in our DFT code.", "CCSD(T)": "On restricted Hartree–Fock orbitals with a frozen core, in def2-TZVPP, plus MP2's change on going to def2-QZVPP. It isn't extrapolated to a complete basis. Transition metals' outer s and p shells, and the d shells of Ga to Br and In to I, are correlated in these valence bases with no counterpoise correction, which overbinds their saddles and complexes (by up to 26 kJ/mol, or 39%, in a few tests in MP2).", "thermal_terms": "Ideal gases at 1 bar, of rigid rotors with unscaled harmonic vibrations, each in one conformer. The entropy of modes under about 100 cm⁻¹ is damped by Grimme's formula. All the methods share these terms.", "rates": "Transition-state theory from the free reactants over each saddle, with Eckart's tunnelling. That is in series with their meeting, as hard spheres 5 Å across, and with the products' parting, by detailed balance with such a meeting (or for a single product, with its falling apart at kT/h). They're forward rates, in the limit of high pressure, with any complex in a steady state. An error of 10 kJ/mol changes one eightfold at 300 °C. The shared entropies' error can be tenfold too, and isn't in the spread."}, "known_errors": ["Against measurements on small molecules, ωB97M-V missed three of our five marks. Its reaction enthalpies are off by 7 kJ/mol on average (8%) in 27 cases with no transition metal, which passed, and by 20 (24%) in 14 with one, which missed. Its 16 rates of abstraction are off threefold on average, which passed. Its 12 other rates are off twentyfold, and their changes between like cases by 106%, which missed. The worst are its only two of transition metals: Ti(NMe2)4 with NH3 is ten million times too slow, for no known reason, and Fe(CO)4 with H2, which changes spin, 20,000 times too fast. Its 20 activation energies are off by 7 kJ/mol (42%), which missed. In that order CCSD(T), which lacks that Ti case, is off by 6%, 16%, elevenfold, eightfold and 21%. Four more cases have no calculated rate. Nearly all the rates are of silanes and germanes, and none is of Mo, W, Ru, Rh or Ir, nor of an exchange between centres, a silylation, an addition to an oxo or a transfer of O.", "In 47 random cases with a rate, most of them small, a separate search from other random starts gave one over ten times higher in 1 (2%), by 300,000 times, and over ten times lower in 2.", "DFT refines only the potential's lowest saddle for a stage, unless that fails. "], "molecules": {"Ru(C6H6)": {"repeated": "So it was repeated in ωB97X-V, which gave any structure and vibrations here. ", "spin": "triplet", "other_spins_over_it_kJ_mol": {"singlet, as one determinant that mixes spins (⟨S²⟩ is 1.01 in ωB97M-V), so the pure spin's gap can be twice this": {"ωB97M-V": 33.9, "PW6B95-D3(BJ)": 31.0, "PBE0-D3(BJ)": 33.7, "r²SCAN-D4": 37.4}}, "charges_e": ["Ru +0.20"], "dipole_D": 0.64, "symmetry_number": 6}, "NH3": {"spin": "singlet", "reacting_bonds": ["N–H 1.01 Å, order 1.00"], "charges_e": ["N -0.33"], "dipole_D": 1.7, "symmetry_number": 3}, "RuH(C6H6)(NH2)": {"spin": "singlet", "reacting_bonds": ["Ru–N 1.89 Å, order 1.05", "Ru–H 1.61 Å, order 0.89"], "charges_e": ["Ru +0.30"], "dipole_D": 2.84, "symmetry_number": 1}}, "the_parted_bond_in_the_product": "N–H 2.36 Å, order 0.07", "reaction_enthalpy_at_298_K_kJ_mol": {"ωB97M-V": -149.8, "PW6B95-D3(BJ)": -151.3, "PBE0-D3(BJ)": -156.1, "r²SCAN-D4": -192.7, "CCSD(T)": -183.1, "range": "42.9 kJ/mol, 26% of their mean size", "signs": "agree"}, "of_which_zero_point_kJ_mol": 5.9, "reaction_entropy_at_298_K_J_mol_K": -153.1, "ωB97M-V_reaction_free_energy_at_1_bar_kJ_mol": {"100 °C": -92.3, "200 °C": -76.7, "300 °C": -61.1, "400 °C": -45.7}, "paths": [{"whole_spin": "singlet", "tries": 176, "path": "The lowest found. A lower one may exist.", "stages": [{"saddle_between": "the reactants' complex and the product, by descents in DFT", "imaginary_mode_cm-1": "1199i", "enthalpy_over_the_free_reactants_at_298_K_kJ_mol": {"ωB97M-V": 30.9, "PW6B95-D3(BJ)": 24.7, "PBE0-D3(BJ)": 16.5, "r²SCAN-D4": -9.4, "CCSD(T)": 1.7, "range": "40.3 kJ/mol, 242% of their mean size", "signs": "differ"}, "of_which_zero_point_kJ_mol": -1.1, "entropy_at_298_K_J_mol_K": -144.6, "parting": ["N–H 1.36 Å, order 0.46"], "forming": ["Ru–N 2.03 Å, order 0.49", "Ru–H 1.65 Å, order 0.55"], "charge_on_the_first_reactants_atoms_e": 0.08, "structure_Å": "Ru 0.00 0.00 0.00; C 0.18 -2.48 0.93; H 0.80 -3.12 1.56; C -0.54 -1.33 1.50; H -0.42 -1.12 2.57; C -1.72 -0.81 0.84; H -2.47 -0.22 1.38; C -1.81 -1.00 -0.56; H -2.61 -0.56 -1.15; C -0.72 -1.69 -1.18; H -0.70 -1.74 -2.28; C 0.10 -2.64 -0.42; H 0.67 -3.41 -0.94; N 1.16 1.31 1.03; H 1.33 1.17 2.01; H 1.39 2.26 0.78; H -0.16 1.46 0.75"}]}, {"whole_spin": "triplet", "tries": 176, "path": "The lowest found. A lower one may exist.", "stages": [{"saddle_between": "the reactants' complex and the product, by descents in DFT", "imaginary_mode_cm-1": "1200i", "enthalpy_over_the_free_reactants_at_298_K_kJ_mol": {"ωB97M-V": 19.4, "PW6B95-D3(BJ)": 16.1, "PBE0-D3(BJ)": 5.4, "r²SCAN-D4": -26.8, "CCSD(T)": -1.6, "range": "46.2 kJ/mol, 333% of their mean size", "signs": "differ"}, "of_which_zero_point_kJ_mol": -5.9, "entropy_at_298_K_J_mol_K": -124.0, "parting": ["N–H 1.49 Å, order 0.42"], "forming": ["Ru–N 2.04 Å, order 0.59", "Ru–H 1.67 Å, order 0.56"], "charge_on_the_first_reactants_atoms_e": 0.08, "spin_on_them": 1.58, "structure_Å": "Ru 0.00 0.00 0.00; C -0.95 -0.03 -2.02; H -1.97 0.24 -2.29; C -0.63 -1.37 -1.70; H -1.41 -2.13 -1.69; C 0.69 -1.72 -1.31; H 0.92 -2.74 -1.01; C 1.72 -0.74 -1.31; H 2.74 -1.01 -1.03; C 1.40 0.60 -1.62; H 2.17 1.38 -1.57; C 0.06 0.97 -1.97; H -0.18 2.01 -2.20; N 0.20 -0.07 2.03; H 0.56 1.08 1.14; H -0.53 0.33 2.62; H 1.06 -0.09 2.55"}], "lowest_complexes_found": [{"what": "the reactants' complex", "enthalpy_over_the_free_reactants_at_298_K_kJ_mol": {"ωB97M-V": -91.1, "PW6B95-D3(BJ)": -87.0, "PBE0-D3(BJ)": -95.1, "r²SCAN-D4": -109.0, "range": "22.0 kJ/mol, 23% of their mean size", "signs": "agree"}, "entropy_at_298_K_J_mol_K": -109.9, "parting": ["N–H 1.01 Å, order 0.98"], "forming": ["Ru–N 2.23 Å, order 0.31", "Ru–H 2.76 Å, order 0.00"], "charge_on_the_first_reactants_atoms_e": -0.19, "spin_on_them": 1.93}]}], "rates": {"whole_spin": "triplet", "°C": [100, 200, 300, 400], "log10_rate_constant_cm3_per_molecule_and_s": {"ωB97M-V": [-15.3, -14.7, -14.2, -13.9], "PW6B95-D3(BJ)": [-14.8, -14.3, -13.9, -13.6], "PBE0-D3(BJ)": [-13.4, -13.2, -13.0, -12.8], "r²SCAN-D4": [-9.5, -9.9, -10.2, -10.4], "CCSD(T)": [-12.7, -12.6, -12.5, -12.4], "range": [5.8, 4.8, 4.0, 3.5]}, "ωB97M-V_log10_chance_per_collision": [-6.0, -5.5, -5.1, -4.8], "ωB97M-V_limited_at_300_°C_by": "a saddle", "ωB97M-V_tunnelling_factor_at_the_highest_saddle": [2.4, 1.7, 1.5, 1.3]}, "doubts": ["A single product has to lose its energy in collisions, so at a reactor's low pressure the rate can be far lower, or the product may fall apart in another way.", "Some of these results are doubtful; see the notes after them."], "notes_on_the_results": {"doubts": ["The rate is the triplet path's, which the products in their lowest spins can reach only by a change of spin. That crossing wasn't calculated, and can make it far slower, unless they can first form in that spin at little cost."]}, "run_times": ["search over shapes, conformers and spins, with the learned potential OrbMol-v2, 3 runs (4 to 17 atoms): 12 to 100 s each on 4 vCPUs (AMD EPYC).", "ωB97X-D3(BJ) relaxations and vibrations, and single points in four functionals, in PySCF, 2 runs (13 to 17 atoms): 1,203 to 1,449 s each on 8 vCPUs (AMD EPYC).", "ωB97X-D3(BJ) relaxations and vibrations, and single points in four functionals, in PySCF (4 atoms): 16 s on 4 vCPUs (AMD EPYC).", "search for a reaction's path, with the learned potential OrbMol-v2, 4 runs (17 atoms): 213 to 391 s each on 16 vCPUs (AMD EPYC, Intel Xeon).", "ωB97X-D3(BJ) saddle search and vibrations, and single points in four functionals, in PySCF, 2 runs (17 atoms): 1,664 to 2,330 s each on 8 vCPUs (AMD EPYC).", "CCSD(T) in a triple-zeta basis, and MP2 in that and a quadruple-zeta one, in PySCF, 4 runs (13 to 17 atoms): 2,876 to 17,976 s each on 32 vCPUs (AMD EPYC, Intel Xeon).", "ωB97X-D3(BJ) relaxation of a complex, its vibrations, and single points in four functionals, in PySCF (17 atoms): 1,038 s on 8 vCPUs (AMD EPYC).", "ωB97X-V relaxations and vibrations, and single points in four functionals, in PySCF (13 atoms): 893 s on 16 vCPUs (AMD EPYC).", "CCSD(T) in a triple-zeta basis, and MP2 in that and a quadruple-zeta one, in PySCF (4 atoms): 8 s on 4 vCPUs (AMD EPYC)."]}